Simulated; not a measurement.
{"property": "segregation of a dopant, solute or vacancy to a planar fault", "host": "SiC", "host_structure": "4H", "fault": "single Shockley stacking fault (3,1) on (0 0 0 1)", "guest": "Ge on a site of Si, neutral", "series": ["Guests on sites of Si at the single Shockley stacking fault (3,1) on (0 0 0 1) in 4H-SiC"], "definition": "A segregation energy is that of the cell with the guest at a site, less that with it at the reference, 14.2 Å from the fault's middle. A negative one means that the fault binds the guest. The fault's numbers are Zhdanov's, counted towards the Si face. The record is for this charge alone, which needn't be the stable one. The perfect crystal has two unlike sites, and the reference is the lower, which is hexagonal. Far from the fault the cubic one lies 0.034 eV higher in r²SCAN, and that much of such a site's energy isn't the fault's doing.", "method": "r²SCAN in VASP 6.6.1, with plane waves and PAW, in a fixed periodic cell of 288 sites, in which the faults lie 30 Å apart and the guest 10.7 Å from its images. The learned potential PET-MAD, which knows no charge, relaxed 24 starts, with the guest or its neighbours pushed off each site. r²SCAN relaxed every atom, from each ideal site, shaken and without symmetry. It took the PAW files C, Si and Ge_d, and our own optimiser moved the atoms. Any Bader charges are critic2's, on VASP's grid, and any moments are within the PAW spheres. The plane waves had a cutoff of 500 eV, with Gaussian smearing of 0.01 eV, and energies are taken to zero width. The k-mesh was 2×2×1, shifted off Γ. Each final structure was run with and without spin, unless it had closed shells and a gap of over 0.4 eV, and the lower state kept. HSE06 and PBEsol repeated the main sites as single points on r²SCAN's structures, at 500 and 500 eV. The structures were scaled by 1.001 for PBEsol, which brings the pure host to that functional's own volume. HSE06 began from r²SCAN's spin, at the one k-point (¼, ¼, ¼) and with a coarser grid for the orbitals, and its energies add r²SCAN's change from those to its own mesh and grid. There is no spin–orbit coupling, and no vibration or temperature. Neighbours are listed out to 2.30 Å, or to 1.22 times the nearest one's distance if that is more. The clean fault's and the perfect crystal's values are from smaller cells, with their own meshes and cutoffs.", "known_errors": "No segregation energy has been checked against a measurement. Wider or longer cells moved ten guests' energies by 0.003 eV (3%) on average, and at most by 0.019. A search with about three times the starts, and harder shakes, changed one of 32 cases drawn at random by over 0.01 eV: an interstitial H, by 0.08. None of those guests had a lone pair. Any checks and tests that are quoted were made in another program, our DFT code, on like cells. On 33 cases in semiconductors, the two programs' segregation energies differed on average by 0.005 eV (2%) in r²SCAN and 0.004 (2%) in HSE06, and at most by 0.04 of 1.5 eV.", "segregation_energy_on_the_site_nearest_the_fault's_middle_eV": {"r2SCAN": 0.02, "HSE06": 0.019, "PBEsol": 0.019}, "agreement": "The methods agree on the sign. They span 0.001, or 5% of their mean size.", "lowest_site_near_the_fault": {"height_ang": 1.57, "segregation_energy_eV": {"r2SCAN": 0.001, "HSE06": 0.001, "PBEsol": 0.0}}, "sites": [{"height_ang": -0.95, "segregation_energy_eV": {"r2SCAN": 0.02, "HSE06": 0.019, "PBEsol": 0.019}, "r2SCAN": {"without_the_guest": {"stacking": "cubic", "neighbours_ang": "3 C at 1.883, 1 C at 1.888"}, "neighbours_ang": "3 C at 1.953, 1 C at 1.959", "move_off_the_site_ang": 0.0, "bader_charge_e": 1.5, "gap_on_a_mesh_that_misses_the_band_edges_eV": 2.76}}, {"height_ang": 1.57, "segregation_energy_eV": {"r2SCAN": 0.001, "HSE06": 0.001, "PBEsol": 0.0}, "r2SCAN": {"without_the_guest": {"stacking": "hexagonal", "neighbours_ang": "3 C at 1.884, 1 C at 1.893"}, "neighbours_ang": "3 C at 1.954, 1 C at 1.963", "move_off_the_site_ang": 0.0, "bader_charge_e": 1.5, "gap_on_a_mesh_that_misses_the_band_edges_eV": 2.75}}, {"height_ang": -3.47, "segregation_energy_eV": {"r2SCAN": 0.032}, "r2SCAN": {"without_the_guest": {"stacking": "cubic", "neighbours_ang": "3 C at 1.882, 1 C at 1.888"}, "neighbours_ang": "3 C at 1.952, 1 C at 1.957", "move_off_the_site_ang": 0.01, "bader_charge_e": 1.5, "gap_on_a_mesh_that_misses_the_band_edges_eV": 2.73}}, {"height_ang": 4.09, "segregation_energy_eV": {"r2SCAN": 0.012}, "r2SCAN": {"without_the_guest": {"stacking": "hexagonal", "neighbours_ang": "3 C at 1.884, 1 C at 1.893"}, "neighbours_ang": "3 C at 1.954, 1 C at 1.960", "move_off_the_site_ang": 0.01, "bader_charge_e": 1.5, "gap_on_a_mesh_that_misses_the_band_edges_eV": 2.73}}, {"height_ang": -13.54, "segregation_energy_eV": {"r2SCAN": 0.034}, "r2SCAN": {"without_the_guest": {"stacking": "cubic", "neighbours_ang": "3 C at 1.882, 1 C at 1.888"}, "neighbours_ang": "4 C at 1.953", "move_off_the_site_ang": 0.01, "bader_charge_e": 1.5, "gap_on_a_mesh_that_misses_the_band_edges_eV": 2.72}}, {"height_ang": 14.16, "role": "the reference", "stands_at_eV": 0.0, "r2SCAN": {"without_the_guest": {"stacking": "hexagonal", "neighbours_ang": "3 C at 1.885, 1 C at 1.894"}, "neighbours_ang": "3 C at 1.955, 1 C at 1.962", "move_off_the_site_ang": 0.0, "bader_charge_e": 1.5, "gap_on_a_mesh_that_misses_the_band_edges_eV": 2.72}}], "relaxation_volume_at_the_reference_from_the_cell's_pressure_r2SCAN_ang3": 3.0, "clean_fault_r2SCAN": {"energy_mJ_per_m2": 15.1, "expansion_along_the_normal_ang": 0.001, "volume_for_each_site_ang3": 10.32}, "perfect_crystal_r2SCAN": {"space_group": "P6_3mc (186)", "unstrained_cell_to_which_the_indices_refer": {"a_ang": 3.076, "b_ang": 3.076, "c_ang": 10.071, "alpha": 90.0, "beta": 90.0, "gamma": 120.0}, "bulk_modulus_at_fixed_shape_and_sites_GPa": 228, "unstrained_gap_on_its_own_denser_mesh_eV": 2.61}, "structures_r2SCAN": {"about": "The atoms are those nearest the guest, in Å from it, with z along the fault's normal.", "cell_ang": [[9.228, -5.328, 0.0], [0.0, 10.655, 0.0], [-1.538, -0.888, 30.214]], "at_a_height_of_-0.95_ang": ["Ge 0.000 0.000 0.000", "C -1.595 -0.921 -0.650", "C 0.000 1.841 -0.650", "C 1.594 -0.921 -0.650", "C 0.000 0.000 1.959", "Si 1.543 2.678 -0.002", "Si 3.090 -0.003 -0.002", "Si -1.548 -2.675 -0.001", "Si 1.547 -2.675 -0.002", "Si -3.091 -0.003 -0.001", "Si -1.543 2.678 -0.002", "Si -0.001 1.787 -2.527", "Si 1.547 -0.894 -2.527", "Si -1.549 -0.894 -2.527", "Si 0.000 -1.783 2.534", "Si -1.544 0.891 2.534", "Si 1.544 0.892 2.534"], "at_the_reference": ["Ge 0.000 0.000 0.000", "C 1.595 0.920 -0.657", "C 0.000 -1.841 -0.657", "C -1.594 0.920 -0.657", "C 0.001 0.000 1.962", "Si 1.549 2.674 -0.003", "Si 1.541 -2.678 -0.004", "Si -3.090 0.004 -0.004", "Si -1.549 2.674 -0.004", "Si 3.091 0.004 -0.004", "Si -1.542 -2.679 -0.004", "Si -1.544 0.891 2.532", "Si 1.545 0.891 2.532", "Si 0.000 -1.783 2.532", "Si 1.547 0.893 -2.533", "Si -0.001 -1.787 -2.533", "Si -1.548 0.893 -2.533"]}, "run_times": ["r²SCAN relaxation of the perfect crystal, in VASP (8 atoms): 614 s on 16 vCPUs (AMD EPYC).", "r²SCAN relaxation of a fault, with single points of it and of the perfect crystal, in VASP (24 atoms): 473 s on 32 vCPUs (AMD EPYC).", "a search of a guest's sites and forms on the learned potential PET-MAD (288 atoms): 153 s on 16 vCPUs (AMD EPYC).", "r²SCAN runs of the wide cell without a guest, in VASP, 2 runs (288 atoms): 893 to 6,084 s each on 32 vCPUs (AMD EPYC).", "r²SCAN relaxation and single point of a guest at one site, in VASP, 6 runs (288 atoms): 2,469 to 4,551 s each on 32 vCPUs (AMD EPYC).", "HSE06 single points on r²SCAN's structures, in VASP, 3 runs (288 atoms): 2,060 to 3,001 s each on 32 vCPUs (AMD EPYC).", "PBEsol search for the perfect crystal's volume, in VASP (8 atoms): 41 s on 16 vCPUs (AMD EPYC).", "PBEsol single points on r²SCAN's structures, in VASP, 3 runs (288 atoms): 345 to 394 s each on 32 vCPUs (AMD EPYC)."]}